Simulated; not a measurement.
{"property": "nucleation of a metal on a surface: a small cluster, flat against heaped", "metal": "Cu", "atoms": 3, "substrate": "monolayer h-BN", "series": ["Cu clusters on monolayer h-BN, by the number of atoms", "Clusters of 3 atoms on monolayer h-BN, by the metal", "Clusters of 3 Cu atoms, by the substrate"], "slab": "It's one free-standing layer. Its cell has 50 atoms.", "method": "Plane-wave PAW DFT in our DFT code, with a dipole correction, a 2×2 k-mesh and 0.03 eV of Gaussian smearing, from which the energies are extrapolated to none. r²SCAN+rVV10 (cutoff 510 eV) chose the structures. PBEsol (510 eV) and rev-vdW-DF2 (510 eV) relaxed those again wherever they give a value, with no wider search. Each of these has its own lattice constant. In our DFT code each final energy had a search for lower electronic states with collinear spins, which doesn't try every magnetic order. There is no spin–orbit, zero-point or thermal term, and no vibrations were calculated. The free atom is in each method's lowest state, which needn't be the real atom's.", "search": "The learned potentials PET-MAD-S v1.6.0 and PET-OMat-S v1.0.0 (with D3) and a third one relaxed 390 random, grown and altered starts, and any that split or came within 4.3 Å of its periodic image was dropped. r²SCAN+rVV10 at 450 eV on a 1×1 k-mesh shifted off Γ began to relax 12 of their low structures, and went on with 6, of which 2 had the full settings. A potential also chose some of the relaxations' steps, but every structure here ends on DFT's own forces (at most 0.06 eV/Å, or 0.08 in the other relaxed methods).", "definitions": "A cluster is heaped if an atom sits on top of others, or stands over 1.2 Å above one and clearly further from the slab, so an upright one counts. Any other is called flat, and can be tilted, puckered or even three-dimensional. Either may be a saddle. One under which a bond of the slab has parted counts apart, as reacted. Reactions, alloying and defects weren't searched for. But for their difference, the energies are of the lower of flat and heaped, and a positive binding is a gain.", "known_errors": "This method missed our own marks against measurements. In r²SCAN+rVV10, dimers' binding on metals had a median error of 47% (0.09 eV; always guessing the measured median gives 34%), too strong in 6 of 14, with the right sign in 10 of 11 changes over 0.1 eV. Lone atoms' binding, nearly all on metals, had a median error of 26% (0.53 eV; always guessing the measured median gives 15%), too strong in 21 of 26, with the right sign in 48 of 62 changes over 0.1 eV. Whether the flat cluster of six is the lower gave the observed wetting in 50 of 59 pairs, and wrongly said 'wets' in 9 and 'does not wet' in 0, while guessing that metals alone are wetted gets 50. No nitride, silica or passivated face was among these. A search of twice the effort from another seed, on 25 random pairs of this sort, ended over 0.1 eV lower for 8 of 129 structures and as much higher for 1 (by at most 1.2 eV, or 11% of that one's binding against free atoms). It found 6 forms that the first hadn't, and missed 3. With a denser mesh (and a metal one layer thicker) or a wider sheet, the binding per atom of 12 clusters of four against free atoms moved by at most 0.09 eV (2%). Heaped less flat moved by at most 0.11 eV (10% of its mean size), but for one case whose new search missed the lowest heap, by 2.0 eV.", "energies_eV": {"binding per atom, against lone adatoms": {"r²SCAN+rVV10": 1.17, "PBEsol": 1.27, "rev-vdW-DF2": 1.18}, "binding of the last atom, against a lone adatom": {"r²SCAN+rVV10": 1.36, "PBEsol": 1.38, "rev-vdW-DF2": 1.22}, "energy per atom over the bulk metal": {"r²SCAN+rVV10": 2.39, "PBEsol": 2.33, "rev-vdW-DF2": 2.06}, "binding per atom, against free atoms": {"r²SCAN+rVV10": 1.75, "PBEsol": 1.74, "rev-vdW-DF2": 1.54}}, "agreement_on_the_sign": {"binding per atom, against lone adatoms": "all 3 methods agree"}, "forms_not_found": {"flat": "Of the flat structures that r²SCAN+rVV10 followed, 3 became heaped."}, "structures_in_r²SCAN+rVV10": {"surface_cell_ang": [[12.5, 0.0], [6.25, 10.82]], "heaped": {"shape": "planar", "raised_atoms": 2, "distances_between_neighbours_ang": [2.26, 2.27, 2.33], "each_atom's_nearest_in_the_slab_ang": ["B 3.90", "N 2.00", "N 4.14"], "heights_over_the_clean_slab's_highest_atom_but_H_ang": [3.94, 2.1, 4.13], "largest_move_of_a_slab_atom_but_H_ang": 0.1, "bader_charge_e": 0.0, "atoms'_Hirshfeld_moments_muB": [-0.4, -0.1, -0.4], "moment_of_the_cell_muB": -1.0, "highest_filled_and_lowest_empty_level_on_the_mesh_from_the_vacuum_eV": [-3.9, -2.77], "binding_within_the_cluster_lifted_off_and_frozen_eV": 3.96, "binding_of_that_frozen_cluster_to_the_slab_eV": 1.27, "distance_to_its_periodic_image_ang": 10.4, "atoms_from_its_middle_ang": ["Cu 0.15 1.21 0.55", "Cu 0.03 -0.12 -1.29", "Cu -0.17 -1.09 0.74"], "nearest_slab_atoms_ang": ["N 0.06 -0.18 -3.29", "B 0.06 1.29 -3.35", "B -1.21 -0.92 -3.35", "B 1.33 -0.92 -3.34", "N -1.19 1.99 -3.41", "N -2.44 -0.18 -3.38", "N 1.32 1.99 -3.41", "N 2.56 -0.18 -3.38", "N -1.19 -2.35 -3.40", "N 1.31 -2.35 -3.39"]}}, "lone_adatom": {"binding_against_the_free_atom_eV": {"r²SCAN+rVV10": 0.57, "PBEsol": 0.48, "rev-vdW-DF2": 0.36}, "in_r²SCAN+rVV10": {"each_atom's_nearest_in_the_slab_ang": ["N 2.09"], "heights_over_the_clean_slab's_highest_atom_but_H_ang": [2.15], "largest_move_of_a_slab_atom_but_H_ang": 0.06, "bader_charge_e": 0.01, "atoms'_Hirshfeld_moments_muB": [0.8], "moment_of_the_cell_muB": 1.0, "highest_filled_and_lowest_empty_level_on_the_mesh_from_the_vacuum_eV": [-4.33, -2.77]}}, "free_atom's_unpaired_electrons": {"r²SCAN+rVV10": 1.0, "PBEsol": 1.0, "rev-vdW-DF2": 1.0, "HSE06+D3(BJ)": 1.0, "r²SCAN+rVV10 in VASP": 1.0}, "bulk_metal_cohesive_energy_eV": {"r²SCAN+rVV10": 4.14, "PBEsol": 4.08, "rev-vdW-DF2": 3.6}, "clean_slab_in_r²SCAN+rVV10": {"band_edges_from_the_vacuum_on_a_3x3_mesh_through_Gamma_eV": [-6.04, -0.84]}, "other_runs": "Those of the lone adatom, the clean slab and the other references are in this pair's record of two atoms, and each smaller cluster's in its own.", "run_times": ["relaxations with a learned potential, and not DFT, 3 runs (53 atoms): 3 to 10 s each on one shared H100.", "search for a cluster's structures on the learned potential PET-MAD-S v1.6.0 (53 atoms): 299 s on 8 vCPUs (AMD EPYC).", "search for a cluster's structures on the learned potential PET-OMat-S v1.0.0 (53 atoms): 250 s on 8 vCPUs (AMD EPYC).", "r²SCAN+rVV10 points of a first look at a cluster (first steps chosen on PET-MAD-S v1.6.0, corrected to them), in our DFT code, 3 runs (53 atoms): 45 to 78 s each on 8 vCPUs (AMD EPYC).", "r²SCAN+rVV10 points of a first look at a cluster (first steps chosen on PET-OMat-S v1.0.0, corrected to them), in our DFT code, 5 runs (53 atoms): 39 to 77 s each on 8 vCPUs (AMD EPYC).", "r²SCAN+rVV10 points of a first look at a cluster, in our DFT code, 4 runs (53 atoms): 34 to 35 s each on 8 vCPUs (AMD EPYC).", "r²SCAN+rVV10 points that relax a cluster (first steps chosen on PET-MAD-S v1.6.0, corrected to them), in our DFT code (53 atoms): 187 s on 8 vCPUs (AMD EPYC).", "r²SCAN+rVV10 points that relax a cluster (first steps chosen on PET-OMat-S v1.0.0, corrected to them), in our DFT code, 3 runs (53 atoms): 24 to 183 s each on 8 vCPUs (AMD EPYC).", "r²SCAN+rVV10 points that relax a cluster, in our DFT code, 2 runs (53 atoms): 64 to 94 s each on 8 vCPUs (AMD EPYC).", "r²SCAN+rVV10 points that relax a cluster, with the search for lower states (first steps chosen on PET-OMat-S v1.0.0, corrected to them), in our DFT code (53 atoms): 83 s on 16 vCPUs (AMD EPYC).", "r²SCAN+rVV10 points that relax a cluster, with the search for lower states, in our DFT code (53 atoms): 99 s on 16 vCPUs (AMD EPYC).", "PBEsol points that relax a cluster, with the search for lower states, in our DFT code (53 atoms): 54 s on 16 vCPUs (AMD EPYC).", "rev-vdW-DF2 points that relax a cluster, with the search for lower states, in our DFT code (53 atoms): 76 s on 16 vCPUs (AMD EPYC).", "r²SCAN+rVV10 single points of a cluster lifted off its slab, with the search for lower states, in our DFT code (3 atoms): 56 s on 8 vCPUs (AMD EPYC)."]}